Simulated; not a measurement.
{"title": "Ordered monolayers of R–COOH (R = butyl) on bare monoclinic HfO₂(-111)", "method": "Plane-wave PAW DFT in VASP 6.6.1, at 0 K with no vibrations. rev-vdW-DF2 relaxed the structures, and r²SCAN+rVV10, optB88-vdW and BEEF-vdW are single points on those. The three vdW-DFs use VASP's recommended PAW datasets at 500 eV, and r²SCAN+rVV10 harder ones at 600 eV. The single points have real-space projectors, a dipole correction and on a metal a finer mesh of k-points than the relaxations. Smearing is Gaussian, of 0.15 eV on a metal and otherwise 0.03, and energies are extrapolated to none. At each density, rigid molecules with extended chains were packed from random starts, the learned potential PET-MAD-S with D3 relaxed and varied the best of those, and DFT relaxed the lowest few. The free molecule is the lowest of up to four conformers, with its chain extended. A second search on the potential began from the lowest arrangements of the heads and their protons that it had found with ethyl tails.", "known_errors": "This kind of calculation missed our marks against measured monolayers, each of which was compared at its measured density, or else at the one with the lowest energy per molecule. For 33 layers the change of work function was off by 0.5 to 0.6 eV (69 to 87%, by the functional), mostly too negative, which is about as poor as guessing one value. Only 8 of those were measured from a clean face, and there rev-vdW-DF2 was off by 0.4 eV (56%). The tilts of 22 were off by 23° (109%), mostly too large. The thicknesses of 13 were off by 18%, and the densities of 18 by 19%, both mostly too small. The energies are unchecked. A second, harder search of 55 random layers found a packing over 0.1 eV lower for 3 of them, by up to 0.3 eV (16%). It moved their changes of work function, which depend strongly on the packing, by about 0.14 eV (12%) on average, and by up to 1.6 eV. Finer k-points moved 16 layers' energies by at most 0.02 eV (0.3% on average). The layer is a perfect crystal with at most three molecules in its cell, on a flat face. So small a cell can space the heads unevenly, which overstates a layer's crowding. A real layer has disordered chains, domains and pinholes, and may rebuild the face, as thiolates do on Cu, Ag and Au by binding adatoms. The search started from the stated form of the head, with acidic protons free to move, so another form may be lower. No barrier to forming the layer, or to its falling apart, was calculated. The energies leave out the entropy that a gas loses on binding, and any solvent, so they don't by themselves say which density forms. ", "face": {"name": "bare monoclinic HfO₂(-111)", "made": "The slab was cut from the bulk crystal, with 3 trilayers, of which the lowest is held. Its back is bare and relaxed. It keeps the lattice constants of r²SCAN+rVV10, and was relaxed again in each layer's own cell."}, "molecule": {"formula": "C₅H₁₀O₂", "smiles": "OC(=O)CCCC", "R": "butyl"}, "equation": "R–COOH → RCOO* + H*", "notation": "* marks what is on the face, and a negative energy is downhill from the clean face and the gas. The H* is on one of the face's anions. A tilt is from the face's normal, and the thickness runs from the clean face's highest atom to each molecule's highest, both other than H, and is averaged over the cell's molecules. The change of work function is that of the vacuum level over the face, against that under the slab. It leaves out band bending.", "layers": [{"molecules_per_nm²": 4.58, "area_per_molecule_Å²": 21.8, "molecules_in_the_cell": 2, "k_points": "3×3", "energy_of_the_equation_per_molecule_eV": {"rev-vdW-DF2": -2.29, "r²SCAN+rVV10": -2.51, "optB88-vdW": -2.53, "BEEF-vdW": -1.82}, "energy_per_area_in_rev-vdW-DF2_eV_per_nm²": -10.5, "change_of_work_function_eV": {"rev-vdW-DF2": -1.56, "r²SCAN+rVV10": -1.54, "optB88-vdW": -1.54, "BEEF-vdW": -1.43}, "tilt_of_each_tail_degrees": [51, 52], "thickness_Å": 5.5, "gauche_bonds_within_the_cell's_tails": 0, "each_molecule's_bonds_to_the_face_Å": ["O–Hf 2.22", "O–Hf 2.14, O–Hf 2.19"], "packings_relaxed_with_the_potential": 447, "DFT's_other_packings_above_it_eV_per_molecule": [0.09, 0.16]}, {"molecules_per_nm²": 2.29, "area_per_molecule_Å²": 43.7, "molecules_in_the_cell": 1, "k_points": "3×3", "energy_of_the_equation_per_molecule_eV": {"rev-vdW-DF2": -2.91, "r²SCAN+rVV10": -3.22, "optB88-vdW": -3.14, "BEEF-vdW": -2.43}, "energy_per_area_in_rev-vdW-DF2_eV_per_nm²": -6.7, "change_of_work_function_eV": {"rev-vdW-DF2": -1.53, "r²SCAN+rVV10": -1.53, "optB88-vdW": -1.53, "BEEF-vdW": -1.45}, "tilt_of_each_tail_degrees": [96], "thickness_Å": 3.1, "gauche_bonds_within_the_cell's_tails": 0, "each_molecule's_bonds_to_the_face_Å": ["O–Hf 2.18, O–Hf 2.20"], "packings_relaxed_with_the_potential": 201, "DFT's_other_packings_above_it_eV_per_molecule": [0.0, 0.1]}], "between_the_densities": {"molecules_per_nm²_with_the_lowest_energy_per_molecule": {"rev-vdW-DF2": 2.29, "r²SCAN+rVV10": 2.29, "optB88-vdW": 2.29, "BEEF-vdW": 2.29}, "one_density_is_within_0.05_eV_of_the_lowest_in_every_method": true, "energy_of_each_added_molecule_eV": {"from 2.29 to 4.58 per nm²": {"rev-vdW-DF2": -1.7, "r²SCAN+rVV10": -1.8, "optB88-vdW": -1.9, "BEEF-vdW": -1.2}}, "note": "An added molecule's energy is a small difference between two layers, which magnifies their errors several times."}, "structure_of_one_layer": {"molecules_per_nm²": 4.58, "cell_Å": [[6.265, 3.678, 0.0], [-5.605, 3.678, 0.0], [0.0, 0.0, 36.0]], "atoms_Å": ["O -3.95 3.17 1.00 held", "O 4.99 4.09 1.45 held", "O -1.22 4.18 1.55 held", "Hf -2.43 2.31 1.90 held", "O 2.56 4.31 1.95 held", "Hf 3.79 2.56 2.16 held", "Hf 0.65 3.77 2.45 held", "O 1.77 1.99 2.14 held", "Hf -5.03 3.99 2.42 held", "O 0.22 5.78 2.94 held", "O -0.57 2.21 3.15 held", "O -3.36 3.06 3.49 held", "O 3.74 2.91 4.13", "O 1.03 3.85 4.50", "O 0.23 0.27 4.74", "Hf -0.12 5.71 5.06", "O -1.39 4.10 5.20", "Hf -0.28 2.26 5.29", "Hf -3.33 3.50 5.48", "O -2.21 1.68 5.57", "Hf 2.79 3.78 5.75", "O 1.78 1.83 6.01", "O 1.64 5.60 6.27", "O 4.46 2.86 6.63", "O -0.24 2.69 7.33", "O -2.98 3.62 7.66", "O 2.42 3.66 7.86", "Hf 1.45 1.72 8.12", "O -5.42 3.81 8.27", "Hf 1.97 5.67 8.42", "Hf 4.51 3.29 8.65", "O 0.01 5.08 8.69", "Hf -1.26 3.47 8.96", "O -2.29 1.59 9.08", "O -2.44 5.36 9.43", "O 0.48 2.51 9.78", "O -1.44 3.46 11.17", "C -2.11 4.07 12.08", "O -2.90 5.04 11.84", "C -1.93 3.66 13.53", "C -1.10 2.42 13.83", "C -1.01 2.17 15.34", "C -0.19 0.94 15.73", "H -2.94 3.56 13.96", "H -1.50 4.54 14.04", "H -1.54 1.54 13.32", "H -0.09 2.53 13.41", "H -0.58 3.07 15.82", "H -2.03 2.08 15.76", "H -0.13 0.84 16.83", "H -0.64 0.02 15.34", "H 0.84 1.01 15.34", "O -0.38 6.89 10.72", "C 0.71 6.44 11.20", "O 1.75 6.14 10.50", "C 0.81 6.24 12.68", "C 1.62 4.98 13.04", "C 1.69 4.72 14.54", "C 2.50 3.47 14.86", "H -0.21 6.21 13.10", "H 1.30 7.14 13.10", "H 1.16 4.11 12.53", "H 2.63 5.07 12.61", "H 2.13 5.60 15.05", "H 0.67 4.63 14.95", "H 2.52 3.25 15.94", "H 2.09 2.59 14.33", "H 3.54 3.58 14.52", "H -2.67 5.34 10.49", "H 0.47 2.26 10.72"]}, "run_times": ["rev-vdW-DF2 relaxation of a molecule in VASP, with the learned potential PET-MAD-S choosing the steps, 2 runs (17 atoms): 191 to 204 s each on 32 vCPUs (AMD EPYC).", "single points of a molecule in VASP, in rev-vdW-DF2, optB88-vdW, BEEF-vdW (17 atoms): 233 s on 32 vCPUs (AMD EPYC).", "single points of a molecule in VASP, in r²SCAN+rVV10 (17 atoms): 247 s on 32 vCPUs (Intel Xeon).", "search over packings with the learned potential PET-MAD-S and D3, 6 runs (58 to 70 atoms): 511 to 946 s each on 32 vCPUs (AMD EPYC).", "rev-vdW-DF2 relaxation in VASP, with the learned potential PET-MAD-S choosing the steps, 6 runs (53 to 70 atoms): 404 to 1,663 s each on 32 vCPUs (AMD EPYC, Intel Xeon).", "rev-vdW-DF2 relaxation in VASP, with the learned potential PET-MAD-S choosing the steps, 3 runs (36 atoms): 584 to 1,927 s each on 16 vCPUs (AMD EPYC, Intel Xeon).", "single points in VASP, in rev-vdW-DF2, optB88-vdW, BEEF-vdW, 2 runs (53 to 70 atoms): 352 to 470 s each on 32 vCPUs (AMD EPYC, Intel Xeon).", "single points in VASP, in r²SCAN+rVV10, 3 runs (36 to 70 atoms): 597 to 1,269 s each on 32 vCPUs (AMD EPYC).", "single points in VASP, in rev-vdW-DF2, with spin, 2 runs (53 to 70 atoms): 388 to 400 s each on 32 vCPUs (AMD EPYC).", "single points in VASP, in rev-vdW-DF2, optB88-vdW, BEEF-vdW (36 atoms): 701 s on 16 vCPUs (AMD EPYC).", "search over packings with the learned potential PET-MAD-S and D3, 6 runs (47 to 53 atoms): 266 to 462 s each on 16 vCPUs (AMD EPYC)."]}